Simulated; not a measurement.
{"material": "P2₁/c As₂Se₃(010) on C2/c SrSiO₃(11-1)", "family": "junctions of semiconductors and insulators", "design": {"substrate": "SrSiO3", "film": "As2Se3", "fit": 1}, "method": "One abrupt interface between two stoichiometric slabs in vacuum, at 0 K, with the film strained to the substrate. Indices are on the axes of each space group's standard setting. Each crystal was relaxed beforehand in r²SCAN+rVV10 in VASP. The learned potential PET-MAD ranked its faces and endings, and with D3 chose the arrangement, and but for magnetic metals and some other magnets set the film's thinning and inner displacements and each slab's far face, which DFT holds as they are. r²SCAN+rVV10 in our DFT code (PAW, 480 eV, dipole correction) relaxed up to 6 Å on each side of the interface, and the same atoms of each slab alone, for up to three pairs of endings. The values are those of the pair with the highest work of separation less the cost of its two cuts, which is the potential's less what the bare slabs gain in DFT. Band edges are those of the unstrained bulk crystals in HSE06, plus any spin–orbit shift from r²SCAN in VASP, lined up by the atoms' potentials in each slab's middle, and followed to the interface along any field there.", "check_against_measurements": {"summary": "The valence offsets were compared with published measurements on 103 pairs, whatever face was measured, and the conduction offsets on 40, many of them derived from measured gaps. They were 0.91 and 0.93 eV off (root mean square). Half of the valence offsets were within 0.38 eV, but 19 missed by over 1 eV, and the worst by 3.9 eV. Sorted afterwards, those with a face that is said to be made neutral by a partly filled plane, or with a warning of a field, did no better than predicting no change, and those with a gap of over 6 eV were about 1.2 eV off. The work and the dipole are unchecked. About a fifth of the library was added after this comparison: most of its magnets, ordered alloys and semimetals, every crystal of over 24 atoms, and those with Pr, Nd or a noble gas.", "properties": {"valence offset": {"bar": "missed, with a mean error in a change of 0.92 eV, against a bar of 0.35 and 1.76 for predicting no change", "least_change_taken_as_resolved": "0.95 eV"}, "conduction offset": {"bar": "missed, with a mean error in a change of 0.70 eV, against a bar of 0.35 and 1.42 for predicting no change", "least_change_taken_as_resolved": "0.95 eV"}}}, "warnings": ["Only those faces of SrSiO₃ that have small cells were tried, so it may have one of lower energy.", "Nothing tests how far the two crystals would react in time, or whether this interface could be grown. Other faces, endings or oxygen contents can give very different values."], "caution": "Some of these results are doubtful; see the notes after them.", "substrate": {"formula": "SrSiO3", "space_group": "C2/c", "lattice_lengths_A": [12.29, 7.119, 10.878], "face": "(11-1)", "cells_in_the_ending": 1, "outer_planes_before_relaxing": "O, SiO₂ at 1.2 Å, Sr₂ at 1.6 Å, O₂ at 2.0 Å (the cut goes through a plane of SrSiO₃, and leaves it partly filled, with SrSiO₂)", "on_the_relaxed_bare_face": "each element's outermost atom lies at a depth of 0.0 Å for O, 0.9 Å for Si and 1.5 Å for Sr", "hse06_gap_eV": 6.46, "r2scan_rvv10_gap_without_spin_orbit_coupling_eV": 5.24, "spin_orbit_coupling_included": true, "bare_ionisation_energy_eV": 8.0, "bare_electron_affinity_eV": 1.54}, "film": {"formula": "As2Se3", "space_group": "P2_1/c", "lattice_lengths_A": [4.306, 9.982, 12.828], "face": "(010)", "cells_in_the_ending": 1, "outer_planes_before_relaxing": "Se₂, As₂Se at 1.0 Å, As₂Se at 2.2 Å, Se₂ at 3.0 Å", "on_the_relaxed_bare_face": "each element's outermost atom lies at a depth of 0.0 Å for Se and 0.9 Å for As", "note": "The lattice lengths are the unstrained crystal's, and the bare levels the strained film's.", "hse06_gap_eV": 1.96, "r2scan_rvv10_gap_without_spin_orbit_coupling_eV": 1.47, "spin_orbit_coupling_included": true, "bare_ionisation_energy_eV": 5.63, "bare_electron_affinity_eV": 3.67}, "fit": "3 cells of As₂Se₃(010) on 2 of SrSiO₃(11-1), with [201] along [011], in 155.4 Å² and 390 atoms; the film is strained by +3.5% and −4.1% in the plane and +0.3% along its normal", "values": {"valence_offset_eV": 2.61, "conduction_offset_eV": -1.89, "work_of_separation_J_per_m2": 0.29, "shortest_distance_across_A": 2.12, "interface_dipole_eV": 0.24, "alignment": "straddling (type I), with the lower conduction edge in As₂Se₃ and the higher valence edge in As₂Se₃"}, "standard_errors": {}, "definitions": {"valence_offset_eV": "The film's valence edge less the substrate's.", "conduction_offset_eV": "The film's conduction edge less the substrate's.", "work_of_separation_J_per_m2": "The energy to part the interface into two relaxed slabs, with the film still strained.", "shortest_distance_across_A": "The shortest distance between an atom of the substrate and one of the film.", "interface_dipole_eV": "How far joining raises the film's levels against the substrate's, from where a common vacuum level puts them."}, "search": ["the learned potential PET-MAD, with D3's dispersion, relaxed 32 placings, and has a work of separation of 0.33 J/m² for this one", "SrSiO₃ ends, before relaxing and in one cell of its face, in O, SiO₂ at 1.2 Å, Sr₂ at 1.6 Å, O₂ at 2.0 Å (the cut goes through a plane of SrSiO₃, and leaves it partly filled, with SrSiO₂)", "As₂Se₃ ends, before relaxing and in one cell of its face, in Se₂, As₂Se at 1.0 Å, As₂Se at 2.2 Å, Se₂ at 3.0 Å"], "other_endings": [], "bonding": "shortest distance across 2.12 Å (As–O, the film's atom first); contacts within 1.17 times their covalent radii and 0.7 Å of both atoms' shortest: As–O 0.6 per nm² at 2.12 Å, Se–Sr 2.6 per nm² at 3.17–3.33 Å", "structure": {"cell_A": [[7.02, 10.942, 0.0], [-7.183, 10.942, 0.0], [0.0, 0.0, 61.44]], "symbols": "O O Si O Sr Sr O O O Si O Si O O Sr Sr O O Si O Si O O O Sr Sr O O Si O O Si O O Sr Sr O O O Si O Si O O Sr Sr O O Si O Si O O O Sr Sr O O Si O O Si O O Sr Sr O O O Si O Si O O Sr Sr O O Si O Si O O O Sr Sr O O Si O O Si O O Sr Sr O O O Si O Si O O Sr Sr O O Si O Si O O O Sr Sr O Si O O O O Si O Sr Sr O O O Si O Si O O Sr Sr O O Si O Si O O O Sr Sr O O Si O O Si O O Sr Sr O O O Si O Si O O Sr Sr O O Si O Si O O O Sr Sr O O Si O O Si O O Sr Sr O O O Si O Si O O Sr Sr O O Si O Si O O O Sr Sr O O Si O O Si O O Sr Sr O O O Si O Si O O Sr Sr O O Si O Si O O O Sr Sr O Si O O Se Se As As Se Se As As Se Se Se Se As As Se Se As As Se Se Se Se As As Se Se As As Se Se Se Se As As Se Se As As Se Se Se Se As As Se Se As As Se Se Se Se As As Se Se As As Se Se Se Se As As Se Se As As Se Se Se Se As As Se Se As As Se Se Se Se As As Se Se As As Se Se Se Se As As Se Se As As Se Se Se Se As As Se Se As As Se Se Se Se As As Se Se As As Se Se Se Se As As Se Se As As Se Se Se Se As As Se Se As As Se Se Se Se As As Se Se As As Se Se", "substrate_atoms": 240, "positions_from_the_learned_potential_A": [[2.87, 5.19, 6.6], [3.14, 7.92, 7.5], [3.39, 6.34, 7.53], [-2.12, 17.2, 7.76], [5.39, 8.81, 8.12], [1.75, 3.68, 8.07], [0.52, 9.97, 8.36], [-0.37, 15.43, 8.73], [2.73, 5.9, 9.05], [-1.17, 16.77, 9.03], [0.78, 1.71, 9.26], [-6.82, 11.12, 9.42], [-0.48, 18.13, 9.53], [-1.4, 11.16, 9.65], [1.84, 8.24, 9.71], [-1.68, 13.74, 10.05], [-2.18, 16.31, 10.28], [4.09, 9.21, 10.31], [3.35, 5.26, 10.43], [-4.13, 14.62, 10.36], [4.75, 10.55, 10.88], [0.93, 10.63, 10.88], [-3.12, 11.82, 11.45], [2.96, 6.24, 11.61], [-5.24, 12.92, 11.8], [-1.79, 18.34, 11.93], [5.78, 10.07, 12.1], [-0.63, 13.9, 12.15], [0.34, 10.01, 12.32], [0.72, 8.47, 12.39], [-0.69, 16.55, 13.18], [-0.31, 15.01, 13.25], [-6.43, 11.09, 13.45], [1.43, 4.02, 13.47], [1.82, 6.66, 13.67], [-1.83, 12.09, 13.77], [4.26, 7.72, 14.06], [-3.98, 13.19, 14.18], [-0.95, 14.44, 14.68], [-4.74, 14.49, 14.71], [4.22, 10.34, 15.12], [3.87, 8.79, 15.17], [-4.04, 15.82, 15.25], [2.21, 8.69, 15.37], [-1.81, 16.8, 15.64], [-5.32, 11.33, 15.64], [1.43, 3.02, 15.92], [0.5, 6.83, 16.04], [-0.31, 13.87, 16.12], [-0.66, 12.32, 16.17], [1.19, 8.16, 16.58], [4.51, 8.21, 16.61], [0.44, 9.46, 17.11], [-0.7, 14.94, 17.23], [5.39, 10.57, 17.52], [1.82, 5.06, 17.62], [2.21, 7.7, 17.82], [-4.22, 11.57, 17.84], [3.87, 7.65, 18.04], [-2.93, 17.05, 18.11], [-4.26, 14.21, 18.87], [-3.88, 12.66, 18.94], [4.21, 8.75, 19.15], [-2.22, 12.62, 19.16], [-1.83, 15.26, 19.37], [1.7, 9.75, 19.47], [0.69, 5.37, 19.76], [6.65, 10.85, 19.88], [-4.52, 12.1, 20.38], [-1.2, 12.15, 20.41], [0.65, 8.0, 20.81], [0.3, 6.44, 20.87], [-0.51, 13.48, 20.95], [-1.44, 17.29, 21.06], [1.8, 3.51, 21.34], [5.31, 8.99, 21.34], [-2.23, 11.62, 21.62], [-3.15, 15.43, 21.74], [-3.88, 11.53, 21.81], [2.87, 9.97, 21.87], [-2.46, 16.76, 22.28], [0.94, 5.87, 22.3], [3.97, 7.12, 22.8], [-4.27, 12.6, 22.93], [1.82, 8.22, 23.22], [-1.83, 13.66, 23.31], [-1.44, 16.3, 23.52], [-0.77, 20.16, 23.54], [0.3, 5.31, 23.74], [0.68, 3.76, 23.81], [-0.74, 11.84, 24.61], [-0.42, 21.25, 24.66], [0.62, 6.41, 24.84], [1.3, 10.24, 24.89], [-5.4, 12.91, 25.07], [-1.96, 18.35, 25.17], [-2.9, 14.05, 25.47], [3.09, 8.48, 25.57], [6.15, 9.69, 26.09], [2.32, 9.77, 26.11], [-3.04, 16.64, 26.66], [-3.33, 15.07, 26.61], [-4.11, 11.12, 26.7], [2.2, 3.99, 26.72], [-1.85, 12.06, 27.26], [1.64, 6.6, 26.94], [1.36, 9.17, 27.35], [0.48, 2.17, 27.45], [-0.38, 20.14, 27.55], [-0.77, 18.59, 27.67], [1.14, 3.54, 27.94], [-2.73, 14.49, 28.05], [0.36, 4.88, 28.24], [6.53, 10.34, 28.6], [-1.69, 16.74, 28.89], [-5.46, 11.46, 28.93], [-5.09, 14.07, 29.23], [-3.46, 13.94, 29.46], [-3.14, 12.4, 29.55], [-3.0, 15.11, 30.49], [2.78, 16.13, 6.6], [-3.96, 7.92, 7.5], [-3.71, 6.34, 7.53], [-2.04, 6.26, 7.76], [-1.71, 8.81, 8.12], [1.67, 14.62, 8.07], [0.43, 20.91, 8.36], [-0.29, 4.49, 8.73], [2.64, 16.84, 9.05], [-1.09, 5.82, 9.03], [0.7, 12.65, 9.26], [0.28, 11.12, 9.42], [-0.4, 7.19, 9.53], [5.7, 11.16, 9.65], [-5.26, 8.24, 9.71], [-1.59, 2.8, 10.05], [-2.1, 5.37, 10.28], [-3.01, 9.21, 10.31], [3.27, 16.2, 10.43], [2.97, 14.62, 10.36], [-2.35, 10.55, 10.88], [-6.17, 10.63, 10.88], [3.98, 11.82, 11.45], [2.88, 17.18, 11.61], [1.86, 12.92, 11.8], [-1.71, 7.4, 11.93], [-1.32, 10.07, 12.1], [-0.55, 2.96, 12.15], [0.26, 20.95, 12.32], [0.64, 19.41, 12.39], [-0.61, 5.61, 13.18], [-0.23, 4.06, 13.25], [0.67, 11.09, 13.45], [1.35, 14.96, 13.47], [1.74, 17.6, 13.67], [5.27, 12.09, 13.77], [-2.85, 7.72, 14.06], [3.12, 13.19, 14.18], [-0.87, 3.5, 14.68], [2.36, 14.49, 14.71], [-2.89, 10.34, 15.12], [-3.23, 8.79, 15.17], [3.06, 15.82, 15.25], [-4.89, 8.69, 15.37], [-1.73, 5.86, 15.64], [1.78, 11.33, 15.64], [1.34, 13.97, 15.92], [0.42, 17.78, 16.04], [-0.23, 2.93, 16.12], [-0.58, 1.38, 16.17], [1.11, 19.11, 16.58], [-2.6, 8.21, 16.61], [0.35, 20.41, 17.11], [-0.62, 4.0, 17.23], [-1.71, 10.57, 17.52], [1.74, 16.0, 17.62], [-4.89, 7.7, 17.82], [2.88, 11.57, 17.84], [-3.23, 7.65, 18.04], [-2.85, 6.1, 18.11], [2.84, 14.21, 18.87], [3.22, 12.66, 18.94], [-2.9, 8.75, 19.15], [4.88, 12.62, 19.16], [-1.75, 4.31, 19.37], [-5.4, 9.75, 19.47], [0.61, 16.31, 19.76], [-0.45, 10.85, 19.88], [2.58, 12.1, 20.38], [5.9, 12.15, 20.41], [0.57, 18.94, 20.81], [0.22, 17.39, 20.87], [-0.43, 2.54, 20.95], [-1.35, 6.35, 21.06], [1.72, 14.46, 21.34], [-1.79, 8.99, 21.34], [4.88, 11.62, 21.62], [3.95, 15.43, 21.74], [3.22, 11.53, 21.81], [-4.23, 9.97, 21.87], [-2.37, 5.82, 22.28], [0.86, 16.81, 22.3], [-3.13, 7.12, 22.8], [2.83, 12.6, 22.93], [-5.28, 8.22, 23.22], [-1.75, 2.71, 23.31], [-1.36, 5.35, 23.52], [-0.68, 9.22, 23.54], [0.22, 16.25, 23.74], [0.6, 14.7, 23.81], [6.38, 11.84, 24.6], [-0.36, 10.3, 24.67], [0.54, 17.36, 24.84], [-5.78, 10.25, 24.89], [1.69, 12.91, 25.06], [-1.88, 7.4, 25.18], [4.11, 14.07, 25.35], [-4.0, 8.5, 25.56], [-0.96, 9.69, 26.11], [-4.76, 9.78, 26.12], [-2.99, 5.69, 26.61], [3.73, 15.05, 26.53], [2.99, 11.1, 26.67], [2.08, 14.93, 26.7], [5.24, 12.04, 27.2], [1.58, 17.53, 26.93], [-5.72, 9.17, 27.35], [0.38, 13.12, 27.5], [-0.31, 9.19, 27.57], [-0.71, 7.65, 27.7], [1.09, 14.47, 27.98], [4.39, 14.41, 27.9], [0.31, 15.81, 28.3], [-0.58, 10.34, 28.62], [-1.69, 5.69, 28.9], [1.7, 11.44, 28.93], [2.09, 14.05, 29.21], [3.74, 13.88, 29.39], [3.97, 12.31, 29.36], [4.35, 14.94, 30.39], [0.91, 11.87, 54.84], [-3.3, 8.59, 54.64], [3.14, 11.58, 53.95], [-3.71, 6.35, 53.82], [-2.38, 11.86, 53.78], [1.13, 17.35, 52.79], [-0.19, 11.79, 52.74], [-2.76, 9.76, 52.61], [0.22, 14.04, 51.93], [-5.0, 10.06, 51.71], [-0.02, 8.84, 49.85], [1.78, 15.75, 49.54], [-2.27, 9.09, 48.97], [2.18, 18.01, 48.77], [0.87, 12.47, 48.73], [-2.64, 6.99, 47.75], [-1.33, 12.53, 47.71], [-1.15, 18.21, 47.51], [-1.74, 10.27, 46.94], [1.09, 17.95, 46.63], [0.76, 11.88, 44.84], [-3.44, 8.61, 44.54], [3.0, 11.63, 43.96], [-3.84, 6.35, 43.76], [-2.53, 11.9, 43.73], [0.98, 17.37, 42.74], [-0.33, 11.83, 42.71], [-2.91, 9.8, 42.51], [0.08, 14.09, 41.93], [-5.15, 10.06, 41.63], [-0.02, 8.84, 39.83], [1.78, 15.75, 39.53], [-2.27, 9.09, 38.95], [2.18, 18.01, 38.75], [0.87, 12.47, 38.72], [-2.64, 6.99, 37.73], [-1.33, 12.53, 37.7], [-1.15, 18.21, 37.5], [-1.74, 10.27, 36.92], [1.09, 17.95, 36.62], [0.76, 11.94, 34.76], [-3.38, 8.76, 34.62], [3.02, 11.62, 33.95], [-3.84, 6.54, 33.72], [-2.51, 12.12, 33.68], [0.99, 17.51, 32.71], [-0.34, 12.03, 32.63], [-2.78, 9.91, 32.59], [0.15, 14.28, 31.92], [-5.04, 9.94, 31.7], [3.3, 8.23, 54.84], [-0.9, 4.94, 54.64], [-1.65, 18.87, 53.95], [-1.31, 2.7, 53.82], [0.02, 8.22, 53.78], [3.52, 13.7, 52.79], [2.2, 8.15, 52.74], [-0.36, 6.12, 52.61], [2.62, 10.4, 51.93], [-2.6, 6.41, 51.71], [2.37, 5.19, 49.85], [4.17, 12.1, 49.54], [0.13, 5.44, 48.97], [4.57, 14.37, 48.77], [3.26, 8.82, 48.73], [-0.25, 3.35, 47.75], [1.06, 8.88, 47.71], [1.24, 14.56, 47.51], [0.66, 6.62, 46.94], [3.49, 14.3, 46.63], [3.15, 8.24, 44.84], [-1.04, 4.97, 44.54], [-1.79, 18.92, 43.96], [-1.45, 2.71, 43.76], [-0.14, 8.25, 43.73], [3.38, 13.72, 42.74], [2.06, 8.18, 42.71], [-0.51, 6.15, 42.51], [2.47, 10.44, 41.93], [-2.75, 6.41, 41.63], [2.37, 5.19, 39.83], [4.17, 12.1, 39.53], [0.13, 5.44, 38.95], [4.57, 14.37, 38.75], [3.26, 8.82, 38.72], [-0.25, 3.35, 37.73], [1.06, 8.88, 37.7], [1.24, 14.56, 37.5], [0.66, 6.62, 36.92], [3.49, 14.3, 36.62], [3.27, 8.16, 34.8], [-1.07, 4.93, 34.41], [-1.68, 18.82, 33.86], [-1.42, 2.67, 33.55], [-0.05, 8.26, 33.77], [3.35, 13.64, 32.7], [2.12, 8.11, 32.71], [-0.52, 6.24, 32.5], [2.58, 10.34, 31.93], [-2.71, 6.96, 31.66], [-1.49, 15.52, 54.84], [-5.69, 12.24, 54.64], [0.74, 15.22, 53.95], [-6.1, 9.99, 53.82], [2.41, 4.57, 53.78], [5.92, 10.06, 52.79], [-2.59, 15.44, 52.74], [-5.15, 13.41, 52.61], [-2.17, 17.69, 51.93], [-0.21, 2.76, 51.71], [-2.42, 12.48, 49.85], [-0.62, 19.4, 49.54], [-4.66, 12.74, 48.97], [-0.21, 21.66, 48.77], [-1.53, 16.11, 48.73], [-5.04, 10.64, 47.75], [-3.73, 16.18, 47.71], [3.64, 10.92, 47.51], [-4.13, 13.92, 46.94], [5.88, 10.66, 46.63], [-1.64, 15.53, 44.84], [-5.83, 12.26, 44.54], [0.61, 15.27, 43.96], [-6.24, 10.0, 43.76], [2.26, 4.6, 43.73], [5.77, 10.08, 42.74], [-2.73, 15.48, 42.71], [-5.3, 13.44, 42.51], [-2.32, 17.74, 41.93], [-0.36, 2.76, 41.63], [-2.42, 12.48, 39.83], [-0.62, 19.4, 39.53], [-4.66, 12.74, 38.95], [-0.21, 21.66, 38.75], [-1.53, 16.11, 38.72], [-5.04, 10.64, 37.73], [-3.73, 16.18, 37.7], [3.64, 10.92, 37.5], [-4.13, 13.92, 36.92], [5.88, 10.66, 36.62], [-1.6, 15.8, 34.89], [-5.8, 12.25, 34.49], [0.56, 15.44, 34.02], [-6.24, 9.98, 33.78], [2.28, 4.57, 33.45], [5.84, 10.02, 32.65], [-2.66, 15.29, 32.49], [-5.32, 13.38, 32.41], [-2.31, 17.65, 31.85], [-0.31, 2.82, 31.45]], "relaxed_positions_A": [[2.87, 5.19, 6.6], [3.14, 7.92, 7.5], [3.39, 6.34, 7.53], [-2.12, 17.2, 7.76], [5.39, 8.81, 8.12], [1.75, 3.68, 8.07], [0.52, 9.97, 8.36], [-0.37, 15.43, 8.73], [2.73, 5.9, 9.05], [-1.17, 16.77, 9.03], [0.78, 1.71, 9.26], [-6.82, 11.12, 9.42], [-0.48, 18.13, 9.53], [-1.4, 11.16, 9.65], [1.84, 8.24, 9.71], [-1.68, 13.74, 10.05], [-2.18, 16.31, 10.28], [4.09, 9.21, 10.31], [3.35, 5.26, 10.43], [-4.13, 14.62, 10.36], [4.75, 10.55, 10.88], [0.93, 10.63, 10.88], [-3.12, 11.82, 11.45], [2.96, 6.24, 11.61], [-5.24, 12.92, 11.8], [-1.79, 18.34, 11.93], [5.78, 10.07, 12.1], [-0.63, 13.9, 12.15], [0.34, 10.01, 12.32], [0.72, 8.47, 12.39], [-0.69, 16.55, 13.18], [-0.31, 15.01, 13.25], [-6.43, 11.09, 13.45], [1.43, 4.02, 13.47], [1.82, 6.66, 13.67], [-1.83, 12.09, 13.77], [4.26, 7.72, 14.06], [-3.98, 13.19, 14.18], [-0.95, 14.44, 14.68], [-4.74, 14.49, 14.71], [4.22, 10.34, 15.12], [3.87, 8.79, 15.17], [-4.04, 15.82, 15.25], [2.21, 8.69, 15.37], [-1.81, 16.8, 15.64], [-5.32, 11.33, 15.64], [1.43, 3.02, 15.92], [0.5, 6.83, 16.04], [-0.31, 13.87, 16.12], [-0.66, 12.32, 16.17], [1.19, 8.16, 16.58], [4.51, 8.21, 16.61], [0.44, 9.46, 17.11], [-0.7, 14.94, 17.23], [5.39, 10.57, 17.52], [1.82, 5.06, 17.62], [2.21, 7.7, 17.82], [-4.22, 11.57, 17.84], [3.87, 7.65, 18.04], [-2.93, 17.05, 18.11], [-4.26, 14.21, 18.87], [-3.88, 12.66, 18.94], [4.21, 8.75, 19.15], [-2.22, 12.62, 19.16], [-1.83, 15.26, 19.37], [1.7, 9.75, 19.47], [0.69, 5.37, 19.76], [6.65, 10.85, 19.88], [-4.52, 12.1, 20.38], [-1.2, 12.15, 20.41], [0.65, 8.0, 20.81], [0.3, 6.44, 20.87], [-0.51, 13.48, 20.95], [-1.44, 17.29, 21.06], [1.8, 3.51, 21.34], [5.31, 8.99, 21.34], [-2.23, 11.62, 21.62], [-3.15, 15.43, 21.74], [-3.88, 11.53, 21.81], [2.87, 9.97, 21.87], [-2.46, 16.76, 22.28], [0.94, 5.87, 22.3], [3.97, 7.12, 22.8], [-4.27, 12.6, 22.93], [1.82, 8.22, 23.22], [-1.83, 13.66, 23.31], [-1.44, 16.3, 23.52], [-0.77, 20.16, 23.54], [0.3, 5.31, 23.74], [0.68, 3.76, 23.81], [-0.73, 11.85, 24.6], [-0.43, 21.25, 24.66], [0.63, 6.42, 24.84], [1.3, 10.24, 24.88], [-5.4, 12.91, 25.06], [-1.96, 18.35, 25.17], [-2.9, 14.05, 25.45], [3.1, 8.49, 25.56], [6.15, 9.7, 26.09], [2.33, 9.77, 26.11], [-3.04, 16.65, 26.63], [-3.34, 15.07, 26.59], [-4.11, 11.12, 26.69], [2.2, 4.0, 26.7], [-1.85, 12.08, 27.25], [1.66, 6.61, 26.94], [1.36, 9.18, 27.34], [0.47, 2.18, 27.42], [-0.38, 20.14, 27.55], [-0.79, 18.6, 27.67], [1.14, 3.55, 27.92], [-2.74, 14.49, 28.02], [0.36, 4.89, 28.21], [6.53, 10.36, 28.59], [-1.72, 16.73, 28.88], [-5.46, 11.47, 28.92], [-5.09, 14.06, 29.2], [-3.46, 13.95, 29.45], [-3.14, 12.4, 29.53], [-3.01, 15.12, 30.47], [2.78, 16.13, 6.6], [-3.96, 7.92, 7.5], [-3.71, 6.34, 7.53], [-2.04, 6.26, 7.76], [-1.71, 8.81, 8.12], [1.67, 14.62, 8.07], [0.43, 20.91, 8.36], [-0.29, 4.49, 8.73], [2.64, 16.84, 9.05], [-1.09, 5.82, 9.03], [0.7, 12.65, 9.26], [0.28, 11.12, 9.42], [-0.4, 7.19, 9.53], [5.7, 11.16, 9.65], [-5.26, 8.24, 9.71], [-1.59, 2.8, 10.05], [-2.1, 5.37, 10.28], [-3.01, 9.21, 10.31], [3.27, 16.2, 10.43], [2.97, 14.62, 10.36], [-2.35, 10.55, 10.88], [-6.17, 10.63, 10.88], [3.98, 11.82, 11.45], [2.88, 17.18, 11.61], [1.86, 12.92, 11.8], [-1.71, 7.4, 11.93], [-1.32, 10.07, 12.1], [-0.55, 2.96, 12.15], [0.26, 20.95, 12.32], [0.64, 19.41, 12.39], [-0.61, 5.61, 13.18], [-0.23, 4.06, 13.25], [0.67, 11.09, 13.45], [1.35, 14.96, 13.47], [1.74, 17.6, 13.67], [5.27, 12.09, 13.77], [-2.85, 7.72, 14.06], [3.12, 13.19, 14.18], [-0.87, 3.5, 14.68], [2.36, 14.49, 14.71], [-2.89, 10.34, 15.12], [-3.23, 8.79, 15.17], [3.06, 15.82, 15.25], [-4.89, 8.69, 15.37], [-1.73, 5.86, 15.64], [1.78, 11.33, 15.64], [1.34, 13.97, 15.92], [0.42, 17.78, 16.04], [-0.23, 2.93, 16.12], [-0.58, 1.38, 16.17], [1.11, 19.11, 16.58], [-2.6, 8.21, 16.61], [0.35, 20.41, 17.11], [-0.62, 4.0, 17.23], [-1.71, 10.57, 17.52], [1.74, 16.0, 17.62], [-4.89, 7.7, 17.82], [2.88, 11.57, 17.84], [-3.23, 7.65, 18.04], [-2.85, 6.1, 18.11], [2.84, 14.21, 18.87], [3.22, 12.66, 18.94], [-2.9, 8.75, 19.15], [4.88, 12.62, 19.16], [-1.75, 4.31, 19.37], [-5.4, 9.75, 19.47], [0.61, 16.31, 19.76], [-0.45, 10.85, 19.88], [2.58, 12.1, 20.38], [5.9, 12.15, 20.41], [0.57, 18.94, 20.81], [0.22, 17.39, 20.87], [-0.43, 2.54, 20.95], [-1.35, 6.35, 21.06], [1.72, 14.46, 21.34], [-1.79, 8.99, 21.34], [4.88, 11.62, 21.62], [3.95, 15.43, 21.74], [3.22, 11.53, 21.81], [-4.23, 9.97, 21.87], [-2.37, 5.82, 22.28], [0.86, 16.81, 22.3], [-3.13, 7.12, 22.8], [2.83, 12.6, 22.93], [-5.28, 8.22, 23.22], [-1.75, 2.71, 23.31], [-1.36, 5.35, 23.52], [-0.68, 9.22, 23.54], [0.22, 16.25, 23.74], [0.6, 14.7, 23.81], [6.38, 11.85, 24.59], [-0.36, 10.31, 24.67], [0.54, 17.36, 24.84], [-5.78, 10.26, 24.88], [1.69, 12.91, 25.06], [-1.88, 7.41, 25.18], [4.1, 14.08, 25.33], [-3.99, 8.51, 25.56], [-0.96, 9.7, 26.1], [-4.76, 9.78, 26.11], [-3.0, 5.7, 26.59], [3.72, 15.06, 26.52], [2.99, 11.11, 26.66], [2.07, 14.94, 26.69], [5.24, 12.05, 27.19], [1.58, 17.54, 26.95], [-5.73, 9.18, 27.33], [0.39, 13.11, 27.48], [-0.32, 9.2, 27.57], [-0.72, 7.66, 27.7], [1.08, 14.48, 27.96], [4.38, 14.42, 27.89], [0.28, 15.81, 28.27], [-0.58, 10.34, 28.62], [-1.7, 5.69, 28.87], [1.7, 11.45, 28.91], [2.08, 14.06, 29.19], [3.73, 13.89, 29.38], [3.96, 12.32, 29.35], [4.35, 14.96, 30.37], [1.0, 11.84, 54.81], [-3.2, 8.56, 54.61], [3.24, 11.54, 53.93], [-3.61, 6.31, 53.79], [-2.28, 11.83, 53.75], [1.22, 17.32, 52.76], [-0.1, 11.76, 52.71], [-2.66, 9.73, 52.58], [0.32, 14.01, 51.9], [-4.9, 10.02, 51.68], [0.07, 8.8, 49.82], [1.87, 15.72, 49.51], [-2.17, 9.05, 48.94], [2.28, 17.98, 48.74], [0.96, 12.43, 48.7], [-2.54, 6.96, 47.72], [-1.24, 12.5, 47.68], [-1.05, 18.18, 47.48], [-1.64, 10.24, 46.91], [1.19, 17.92, 46.6], [0.86, 11.85, 44.81], [-3.34, 8.58, 44.51], [3.1, 11.59, 43.93], [-3.75, 6.32, 43.73], [-2.43, 11.86, 43.7], [1.08, 17.34, 42.71], [-0.24, 11.79, 42.68], [-2.81, 9.76, 42.48], [0.17, 14.06, 41.9], [-5.05, 10.02, 41.6], [0.07, 8.8, 39.81], [1.87, 15.72, 39.5], [-2.17, 9.05, 38.93], [2.28, 17.98, 38.73], [0.96, 12.43, 38.69], [-2.54, 6.96, 37.7], [-1.24, 12.5, 37.67], [-1.05, 18.18, 37.47], [-1.64, 10.24, 36.9], [1.19, 17.92, 36.59], [0.77, 11.92, 34.76], [-3.39, 8.77, 34.59], [3.03, 11.65, 33.96], [-3.84, 6.55, 33.69], [-2.51, 12.1, 33.74], [1.0, 17.51, 32.67], [-0.36, 12.04, 32.65], [-2.78, 9.93, 32.57], [0.16, 14.28, 31.93], [-5.04, 9.94, 31.67], [3.4, 8.19, 54.81], [-0.8, 4.91, 54.61], [-1.55, 18.84, 53.93], [-1.22, 2.66, 53.79], [0.11, 8.18, 53.75], [3.62, 13.67, 52.76], [2.3, 8.11, 52.71], [-0.27, 6.08, 52.58], [2.72, 10.36, 51.9], [-2.51, 6.38, 51.68], [2.47, 5.15, 49.82], [4.27, 12.07, 49.51], [0.22, 5.41, 48.94], [4.67, 14.33, 48.74], [3.36, 8.78, 48.7], [-0.15, 3.31, 47.72], [1.16, 8.85, 47.68], [1.34, 14.53, 47.48], [0.75, 6.59, 46.91], [3.59, 14.27, 46.6], [3.25, 8.2, 44.81], [-0.94, 4.93, 44.51], [-1.69, 18.89, 43.93], [-1.35, 2.67, 43.73], [-0.04, 8.21, 43.7], [3.47, 13.69, 42.71], [2.16, 8.15, 42.68], [-0.41, 6.11, 42.48], [2.57, 10.41, 41.9], [-2.65, 6.38, 41.6], [2.47, 5.15, 39.81], [4.27, 12.07, 39.5], [0.22, 5.41, 38.93], [4.67, 14.33, 38.73], [3.36, 8.78, 38.69], [-0.15, 3.31, 37.7], [1.16, 8.85, 37.67], [1.34, 14.53, 37.47], [0.75, 6.59, 36.9], [3.59, 14.27, 36.59], [3.27, 8.16, 34.79], [-1.08, 4.96, 34.37], [-1.68, 18.86, 33.85], [-1.42, 2.68, 33.54], [-0.06, 8.25, 33.79], [3.36, 13.66, 32.68], [2.1, 8.14, 32.72], [-0.52, 6.27, 32.46], [2.59, 10.37, 31.93], [-2.72, 6.98, 31.63], [-1.39, 15.49, 54.81], [-5.59, 12.2, 54.61], [0.84, 15.19, 53.93], [-6.0, 9.96, 53.79], [2.51, 4.53, 53.75], [6.01, 10.02, 52.76], [-2.49, 15.41, 52.71], [-5.05, 13.37, 52.58], [-2.07, 17.65, 51.9], [-0.11, 2.73, 51.68], [-2.32, 12.45, 49.82], [-0.52, 19.36, 49.51], [-4.57, 12.7, 48.94], [-0.12, 21.63, 48.74], [-1.43, 16.08, 48.7], [-4.94, 10.61, 47.72], [-3.63, 16.14, 47.68], [3.74, 10.88, 47.48], [-4.03, 13.88, 46.91], [5.98, 10.62, 46.6], [-1.54, 15.5, 44.81], [-5.73, 12.23, 44.51], [0.7, 15.24, 43.93], [-6.14, 9.97, 43.73], [2.36, 4.57, 43.7], [5.87, 10.04, 42.71], [-2.63, 15.44, 42.68], [-5.2, 13.41, 42.48], [-2.22, 17.7, 41.9], [-0.26, 2.73, 41.6], [-2.32, 12.45, 39.81], [-0.52, 19.36, 39.5], [-4.57, 12.7, 38.93], [-0.12, 21.63, 38.73], [-1.43, 16.08, 38.69], [-4.94, 10.61, 37.7], [-3.63, 16.14, 37.67], [3.74, 10.88, 37.47], [-4.03, 13.88, 36.9], [5.98, 10.62, 36.59], [-1.59, 15.79, 34.89], [-5.79, 12.26, 34.45], [0.58, 15.48, 34.02], [-6.23, 10.0, 33.76], [2.3, 4.56, 33.51], [5.83, 10.02, 32.63], [-2.63, 15.33, 32.55], [-5.3, 13.4, 32.39], [-2.31, 17.68, 31.85], [-0.3, 2.83, 31.44]], "largest_force_eV_per_A": 0.071}, "notes_on_the_results": {"warnings": ["SrSiO₃'s bare levels, and so the dipole, are those of its partly filled plane, and may be far from a real surface's. So may the line-up, where the crystals hardly bond."]}, "run_times": ["structure search with the learned potential PET-MAD and D3 (390 atoms): 1,036 s on 16 vCPUs (Intel Xeon).", "r²SCAN+rVV10 potentials and edges of a bulk crystal in our DFT code, 2 runs (20 to 30 atoms): 7 to 16 s each on 16 vCPUs (AMD EPYC).", "HSE06 band edges of a bulk crystal in our DFT code (30 atoms): 9 s on 60 vCPUs (AMD EPYC).", "HSE06 band edges of a bulk crystal in our DFT code (20 atoms): 35 s on 16 vCPUs (AMD EPYC).", "r²SCAN+rVV10 relaxation of a slab in our DFT code (390 atoms): 1,591 s on 60 vCPUs (Intel Xeon).", "r²SCAN+rVV10 single point of a slab in our DFT code (390 atoms): 395 s on 60 vCPUs (AMD EPYC).", "r²SCAN+rVV10 relaxation of a slab in our DFT code, 2 runs (150 to 240 atoms): 433 to 469 s each on 16 vCPUs (AMD EPYC).", "r²SCAN+rVV10 single point of a slab in our DFT code, 2 runs (150 to 240 atoms): 180 to 199 s each on 16 vCPUs (AMD EPYC)."]}